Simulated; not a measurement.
{"series": "Thermal ALD on IrSi(011) with SiH4", "what_changes": "the metal's precursor", "about": "These values are gathered from the members' own records, and the series may have further members that aren't given here. A pair of members is compared in the methods that have both. The methods disagree on it if two put it in opposite orders, each by more than any stated margin, and it's otherwise too close to tell if one is within that margin. Signs are counted likewise. A percentage is null where the mean size is within the margin. Agreement between methods doesn't show that they're right.", "quantities": [{"quantity": "the lowest temperature at which the film grows, limited or not, in K", "methods_and_checks": ["Our own mean-field simulations of thermal ALD on one face of the film, every 25 °C from 50 to 650 °C, with rate constants from plane-wave DFT: rev-vdW-DF2's structures and vibrations, and each functional's single points. Doses are 10 Pa of the precursor for 2 s and 100 Pa of each co-reactant for 10 s. optB88-vdW is close kin to rev-vdW-DF2, and RPBE has no dispersion, which can give a molecule a false barrier to landing. The model has only the film's own surface and buries free carbon only where a quantity says so, so it can miss the decomposition that ends a real window. It assumes that by-products never return, so that an uphill cycle can run, that a dose of Si or B limits itself, and that just one layer of a compound film can react in a cycle, and mixes freely. It also assumes that H and a co-reactant's own species don't crowd the precursor's, though in DFT's layers they do. Many windows rest on that, so a note gives rev-vdW-DF2's value with shared crowding where it differs. Each cycle has its own list of steps, whose choice can change a carbon-bearing precursor's growth hundreds of times, and decide whether there is any. A full layer can jam, since a step's products need their whole size in it, which can give a false lack of growth. Growth can be very sensitive to those sizes: making one residue 7% smaller cut one cycle's a hundredfold, and giving fragments that differ only in H their own sizes, in place of one, moved some onsets by over 200 K, in several functionals alike. Growth counts as the film's where it's near its composition, the precursor doesn't go on depositing with its residues, and no one foreign solid stays favoured, with over one atom a nm² of its foreign elements on the face, through all the doses (in unlimited growth, the precursor's) of the last cycle, or of most of the last ones where they swing. One usually is after some dose, so a real film may be impure. Growth doesn't count as self-limited where a longer dose of the precursor, or of a co-reactant with Al or Zn, was found to raise the deposit steeply, to several layers. All four functionals put every checked deposition from a halide, a carbonyl or RuO4 too far uphill, by about half of its enthalpy's mean size, so a lack of growth, or etching, may be false even where they agree. This model missed our pass mark against published processes (70% of each outcome right, and temperatures within 50 K, better than guessing their median and 75% in order). So did an earlier version, whose cases guided its changes. It ran at its own doses, on flat faces, and is fitted to no case, but wasn't built blind to any. Growth counted, self-limited or not, at any temperature that the paper tried, unless one foreign solid stayed favoured. The figures are rev-vdW-DF2's. Its new cases are too few for a pass. Of 6 processes that grew the metal, it grew it in 3, but all of those are just old cases with one more dose. In 6 that grew an oxide or a nitride, it grew no metal, but nothing else either. For 7 precursors, its temperatures of decomposition were a mean 219 K from the published ones (42% of the absolute temperature; +162 K with its sign), or 120 K (23%; +40 K) if their carbon can become graphite, against 85 K for guessing their median. Many of the published ones are only upper bounds, and one is disputed. On the old cases, which are no test of the changes, it grew the metal in 19 of the 24 that did (RPBE in 4, and rev-vdW-DF2 in 2 if every adsorbate crowds every other), and wrongly in 3 of the 11 that didn't. It was off by 78 K (16%; +58 K) in 18 lowest reported temperatures of growth, against 47 K for guessing, and by 267 K (50%; +255 K) in 8 of decomposition, or 126 K (24%; +37 K) with graphite, against 86 K. Temperatures outside 50 to 650 °C count as those ends, and without graphite 9 of the 15 precursors didn't decompose below 650 °C. Most of the processes that grew the metal burn the ligands of Ru, Rh or Ir, and none confirms the model's growth from a chloride, or of a silicide or an aluminide. The model also missed our pass mark on published processes for Co, Cu, Ni, Pt, W and four nitrides, with no silicide or aluminide among them. They were listed beforehand, but the model was then changed after runs on closely related cycles, and a few weren't calculated. In rev-vdW-DF2 it grew the metal in 13 of 15 that did (7 if every adsorbate crowds every other, and 4 in RPBE), though two of those were only a Cu precursor's own decomposition. The count stayed at 13 until more of nitrogen's steps were added, which made it 14, but that came after these results had been seen, so the gain is no test. It grew the metal in just 2 of 12 more that had been set aside as poorer tests. It grew a conducting nitride in 2 of 10 that did, and only from 450 °C. Of 28 that gave an oxide, another nitride or nothing, it wrongly grew the conductor in 11 (4 with that crowding), and nothing in 14. With O₂ or O₃ as the only co-reactant, all 12 processes of Co, Cu, Ni and W really gave oxides, but it gave the metal in 7. It was off by a mean 122 K (23% of the absolute temperature; +89 K with its sign) in 11 lowest reported temperatures of growth, most of all on the nitrides, against 79 K for guessing their median. In 11 temperatures of decomposition, many only bounds and none on Cu or Ni, it was off by 264 K (51%; +264 K), or 135 K (26%; +84 K) with graphite, against 66 K. Those figures count as 650 °C the 2 that didn't grow below that, and the 7 that didn't decompose (1 with graphite)."]}, {"quantity": "the lowest temperature at which the precursor by itself goes on depositing its metal, or a carbide, nitride, oxide or phosphide of it, in K", "methods_and_checks": ["Our own mean-field simulations of thermal ALD on one face of the film, every 25 °C from 50 to 650 °C, with rate constants from plane-wave DFT: rev-vdW-DF2's structures and vibrations, and each functional's single points. Doses are 10 Pa of the precursor for 2 s and 100 Pa of each co-reactant for 10 s. optB88-vdW is close kin to rev-vdW-DF2, and RPBE has no dispersion, which can give a molecule a false barrier to landing. The model has only the film's own surface and buries free carbon only where a quantity says so, so it can miss the decomposition that ends a real window. It assumes that by-products never return, so that an uphill cycle can run, that a dose of Si or B limits itself, and that just one layer of a compound film can react in a cycle, and mixes freely. It also assumes that H and a co-reactant's own species don't crowd the precursor's, though in DFT's layers they do. Many windows rest on that, so a note gives rev-vdW-DF2's value with shared crowding where it differs. Each cycle has its own list of steps, whose choice can change a carbon-bearing precursor's growth hundreds of times, and decide whether there is any. A full layer can jam, since a step's products need their whole size in it, which can give a false lack of growth. Growth can be very sensitive to those sizes: making one residue 7% smaller cut one cycle's a hundredfold, and giving fragments that differ only in H their own sizes, in place of one, moved some onsets by over 200 K, in several functionals alike. Growth counts as the film's where it's near its composition, the precursor doesn't go on depositing with its residues, and no one foreign solid stays favoured, with over one atom a nm² of its foreign elements on the face, through all the doses (in unlimited growth, the precursor's) of the last cycle, or of most of the last ones where they swing. One usually is after some dose, so a real film may be impure. Growth doesn't count as self-limited where a longer dose of the precursor, or of a co-reactant with Al or Zn, was found to raise the deposit steeply, to several layers. All four functionals put every checked deposition from a halide, a carbonyl or RuO4 too far uphill, by about half of its enthalpy's mean size, so a lack of growth, or etching, may be false even where they agree. This model missed our pass mark against published processes (70% of each outcome right, and temperatures within 50 K, better than guessing their median and 75% in order). So did an earlier version, whose cases guided its changes. It ran at its own doses, on flat faces, and is fitted to no case, but wasn't built blind to any. Growth counted, self-limited or not, at any temperature that the paper tried, unless one foreign solid stayed favoured. The figures are rev-vdW-DF2's. Its new cases are too few for a pass. Of 6 processes that grew the metal, it grew it in 3, but all of those are just old cases with one more dose. In 6 that grew an oxide or a nitride, it grew no metal, but nothing else either. For 7 precursors, its temperatures of decomposition were a mean 219 K from the published ones (42% of the absolute temperature; +162 K with its sign), or 120 K (23%; +40 K) if their carbon can become graphite, against 85 K for guessing their median. Many of the published ones are only upper bounds, and one is disputed. On the old cases, which are no test of the changes, it grew the metal in 19 of the 24 that did (RPBE in 4, and rev-vdW-DF2 in 2 if every adsorbate crowds every other), and wrongly in 3 of the 11 that didn't. It was off by 78 K (16%; +58 K) in 18 lowest reported temperatures of growth, against 47 K for guessing, and by 267 K (50%; +255 K) in 8 of decomposition, or 126 K (24%; +37 K) with graphite, against 86 K. Temperatures outside 50 to 650 °C count as those ends, and without graphite 9 of the 15 precursors didn't decompose below 650 °C. Most of the processes that grew the metal burn the ligands of Ru, Rh or Ir, and none confirms the model's growth from a chloride, or of a silicide or an aluminide. The model also missed our pass mark on published processes for Co, Cu, Ni, Pt, W and four nitrides, with no silicide or aluminide among them. They were listed beforehand, but the model was then changed after runs on closely related cycles, and a few weren't calculated. In rev-vdW-DF2 it grew the metal in 13 of 15 that did (7 if every adsorbate crowds every other, and 4 in RPBE), though two of those were only a Cu precursor's own decomposition. The count stayed at 13 until more of nitrogen's steps were added, which made it 14, but that came after these results had been seen, so the gain is no test. It grew the metal in just 2 of 12 more that had been set aside as poorer tests. It grew a conducting nitride in 2 of 10 that did, and only from 450 °C. Of 28 that gave an oxide, another nitride or nothing, it wrongly grew the conductor in 11 (4 with that crowding), and nothing in 14. With O₂ or O₃ as the only co-reactant, all 12 processes of Co, Cu, Ni and W really gave oxides, but it gave the metal in 7. It was off by a mean 122 K (23% of the absolute temperature; +89 K with its sign) in 11 lowest reported temperatures of growth, most of all on the nitrides, against 79 K for guessing their median. In 11 temperatures of decomposition, many only bounds and none on Cu or Ni, it was off by 264 K (51%; +264 K), or 135 K (26%; +84 K) with graphite, against 66 K. Those figures count as 650 °C the 2 that didn't grow below that, and the 7 that didn't decompose (1 with graphite)."], "members": [{"member": "Ir(C2H4)2Cp", "note": "No temperature can be given in RPBE. Any metal from the precursor by itself grows at this compound face's rates, though it would soon cover the face, so such growth may be false. The precursor's carbon has no sink in the model's main runs, so any that stays shuts the face, and limits the growth by assumption. A lack of deposition by the precursor alone, or a window's upper end, is therefore no sign that it's stable. In the other limit, if its carbon can also become graphite with no barrier, which may be too easy, the precursor alone first goes on depositing at 400 °C in rev-vdW-DF2. Only bare C atoms and chains become graphite, so any other fragments can jam the face, and delay that by over 100 K.", "rev-vdW-DF2": 723.0, "r²SCAN+rVV10": 748.0, "optB88-vdW": 698.0}, {"member": "Ir(CH2CHCH2)(CO)3", "note": "Any metal from the precursor by itself grows at this compound face's rates, though it would soon cover the face, so such growth may be false. The precursor's carbon has no sink in the model's main runs, so any that stays shuts the face, and limits the growth by assumption. A lack of deposition by the precursor alone, or a window's upper end, is therefore no sign that it's stable. In the other limit, if its carbon can also become graphite with no barrier, which may be too easy, the precursor alone first goes on depositing at 225 °C in rev-vdW-DF2. Only bare C atoms and chains become graphite, so any other fragments can jam the face, and delay that by over 100 K.", "rev-vdW-DF2": 498.0, "optB88-vdW": 498.0}, {"member": "Ir(CH2CHCH2)3", "note": "No temperature can be given in RPBE. Any metal from the precursor by itself grows at this compound face's rates, though it would soon cover the face, so such growth may be false. The precursor's carbon has no sink in the model's main runs, so any that stays shuts the face, and limits the growth by assumption. A lack of deposition by the precursor alone, or a window's upper end, is therefore no sign that it's stable. In the other limit, if its carbon can also become graphite with no barrier, which may be too easy, the precursor alone first goes on depositing at 225 °C in rev-vdW-DF2. Only bare C atoms and chains become graphite, so any other fragments can jam the face, and delay that by over 100 K.", "rev-vdW-DF2": 498.0}, {"member": "Ir(EtCp)(cod)", "note": "No temperature can be given in rev-vdW-DF2, r²SCAN+rVV10 and RPBE. Any metal from the precursor by itself grows at this compound face's rates, though it would soon cover the face, so such growth may be false. The precursor's carbon has no sink in the model's main runs, so any that stays shuts the face, and limits the growth by assumption. A lack of deposition by the precursor alone, or a window's upper end, is therefore no sign that it's stable. In the other limit, if its carbon can also become graphite with no barrier, which may be too easy, the precursor alone first goes on depositing at 500 °C in rev-vdW-DF2. Only bare C atoms and chains become graphite, so any other fragments can jam the face, and delay that by over 100 K.", "optB88-vdW": 798.0}, {"member": "Ir(Me-amd)(CO)2", "note": "Any metal from the precursor by itself grows at this compound face's rates, though it would soon cover the face, so such growth may be false. As the precursor lands, a ligand already lets go of much of its hold on the metal, so its binding includes that, and its first barriers aren't those of the whole molecule. Whether a search finds such a form is partly chance, and can make similar precursors' binding differ by over 2 eV. The precursor's carbon has no sink in the model's main runs, so any that stays shuts the face, and limits the growth by assumption. A lack of deposition by the precursor alone, or a window's upper end, is therefore no sign that it's stable. In the other limit, if its carbon can also become graphite with no barrier, which may be too easy, the precursor alone first goes on depositing at 225 °C in rev-vdW-DF2. Only bare C atoms and chains become graphite, so any other fragments can jam the face, and delay that by over 100 K.", "rev-vdW-DF2": 498.0, "r²SCAN+rVV10": 573.0, "optB88-vdW": 448.0, "RPBE": 448.0}, {"member": "Ir(acac)(CO)2", "note": "No temperature can be given in r²SCAN+rVV10, optB88-vdW and RPBE. With shared crowding, 873 K. Any metal from the precursor by itself grows at this compound face's rates, though it would soon cover the face, so such growth may be false. As the precursor lands, a ligand already lets go of much of its hold on the metal, so its binding includes that, and its first barriers aren't those of the whole molecule. Whether a search finds such a form is partly chance, and can make similar precursors' binding differ by over 2 eV. The precursor's carbon has no sink in the model's main runs, so any that stays shuts the face, and limits the growth by assumption. A lack of deposition by the precursor alone, or a window's upper end, is therefore no sign that it's stable. In the other limit, if its carbon can also become graphite with no barrier, which may be too easy, the precursor alone first goes on depositing at 550 °C in rev-vdW-DF2. Only bare C atoms and chains become graphite, so any other fragments can jam the face, and delay that by over 100 K. Near or below the simulated amounts of O*, DFT's layers rebuild the face or react, so their saturation is unsure, and a real face may go on reacting.", "rev-vdW-DF2": 823.0}, {"member": "Ir(acac)3", "note": "No temperature can be given in RPBE. Any metal from the precursor by itself grows at this compound face's rates, though it would soon cover the face, so such growth may be false. The precursor's carbon has no sink in the model's main runs, so any that stays shuts the face, and limits the growth by assumption. A lack of deposition by the precursor alone, or a window's upper end, is therefore no sign that it's stable. In the other limit, if its carbon can also become graphite with no barrier, which may be too easy, the precursor alone first goes on depositing at 250 °C in rev-vdW-DF2. Only bare C atoms and chains become graphite, so any other fragments can jam the face, and delay that by over 100 K.", "r²SCAN+rVV10": 598.0, "optB88-vdW": 623.0}, {"member": "IrCl(CO)3", "note": "Any metal from the precursor by itself grows at this compound face's rates, though it would soon cover the face, so such growth may be false. At 250 °C in optB88-vdW the deposit rises in step with the precursor's dose, though the precursor alone deposits almost nothing. That run has only the shared steps, and may crowd the precursor's own O, N or Si differently, so either result may be false. The precursor's carbon has no sink in the model's main runs, so any that stays shuts the face, and limits the growth by assumption. A lack of deposition by the precursor alone, or a window's upper end, is therefore no sign that it's stable. In the other limit, if its carbon can also become graphite with no barrier, which may be too easy, the precursor alone first goes on depositing at 325 °C in rev-vdW-DF2. Only bare C atoms and chains become graphite, so any other fragments can jam the face, and delay that by over 100 K. ", "rev-vdW-DF2": 598.0, "r²SCAN+rVV10": 623.0, "optB88-vdW": 623.0, "RPBE": 673.0}, {"member": "IrCl3", "note": "Any metal from the precursor by itself grows at this compound face's rates, though it would soon cover the face, so such growth may be false. In rev-vdW-DF2, if it is as volatile as IrI3, IrCl3's dose is over 10,000 times its vapour pressure at 50 to 600 °C, so it would probably just condense there. The model doesn't let it, so any growth there may be false. Near or below the simulated amounts of Cl*, DFT's layers rebuild the face or react, so their saturation is unsure, and a real face may go on reacting.", "rev-vdW-DF2": 448.0, "r²SCAN+rVV10": 473.0, "optB88-vdW": 473.0, "RPBE": 373.0}, {"member": "IrCp(CO)2", "note": "With shared crowding, 673 K. Any metal from the precursor by itself grows at this compound face's rates, though it would soon cover the face, so such growth may be false. As the precursor lands, a ligand already lets go of much of its hold on the metal, so its binding includes that, and its first barriers aren't those of the whole molecule. Whether a search finds such a form is partly chance, and can make similar precursors' binding differ by over 2 eV. The precursor's carbon has no sink in the model's main runs, so any that stays shuts the face, and limits the growth by assumption. A lack of deposition by the precursor alone, or a window's upper end, is therefore no sign that it's stable. In the other limit, if its carbon can also become graphite with no barrier, which may be too easy, the precursor alone first goes on depositing at 350 °C in rev-vdW-DF2. Only bare C atoms and chains become graphite, so any other fragments can jam the face, and delay that by over 100 K.", "rev-vdW-DF2": 648.0, "r²SCAN+rVV10": 723.0, "optB88-vdW": 648.0, "RPBE": 698.0}, {"member": "IrF6", "note": "None up to 923 K in rev-vdW-DF2, r²SCAN+rVV10, optB88-vdW and RPBE. Near or below the simulated amounts of F*, DFT's layers rebuild the face or react, so their saturation is unsure, and a real face may go on reacting."}, {"member": "IrH(PF3)4", "note": "None up to 923 K in RPBE. With shared crowding, 873 K. Any metal from the precursor by itself grows at this compound face's rates, though it would soon cover the face, so such growth may be false. Near or below the simulated amounts of P*, DFT's layers rebuild the face or react, so their saturation is unsure, and a real face may go on reacting.", "rev-vdW-DF2": 898.0, "r²SCAN+rVV10": 923.0, "optB88-vdW": 873.0}]}, {"quantity": "the lowest temperature at which one dose of the precursor by itself leaves a C atom a nm² in broken ligands, in K", "methods_and_checks": ["Our own mean-field simulations of thermal ALD on one face of the film, every 25 °C from 50 to 650 °C, with rate constants from plane-wave DFT: rev-vdW-DF2's structures and vibrations, and each functional's single points. Doses are 10 Pa of the precursor for 2 s and 100 Pa of each co-reactant for 10 s. optB88-vdW is close kin to rev-vdW-DF2, and RPBE has no dispersion, which can give a molecule a false barrier to landing. The model has only the film's own surface and buries free carbon only where a quantity says so, so it can miss the decomposition that ends a real window. It assumes that by-products never return, so that an uphill cycle can run, that a dose of Si or B limits itself, and that just one layer of a compound film can react in a cycle, and mixes freely. It also assumes that H and a co-reactant's own species don't crowd the precursor's, though in DFT's layers they do. Many windows rest on that, so a note gives rev-vdW-DF2's value with shared crowding where it differs. Each cycle has its own list of steps, whose choice can change a carbon-bearing precursor's growth hundreds of times, and decide whether there is any. A full layer can jam, since a step's products need their whole size in it, which can give a false lack of growth. Growth can be very sensitive to those sizes: making one residue 7% smaller cut one cycle's a hundredfold, and giving fragments that differ only in H their own sizes, in place of one, moved some onsets by over 200 K, in several functionals alike. Growth counts as the film's where it's near its composition, the precursor doesn't go on depositing with its residues, and no one foreign solid stays favoured, with over one atom a nm² of its foreign elements on the face, through all the doses (in unlimited growth, the precursor's) of the last cycle, or of most of the last ones where they swing. One usually is after some dose, so a real film may be impure. Growth doesn't count as self-limited where a longer dose of the precursor, or of a co-reactant with Al or Zn, was found to raise the deposit steeply, to several layers. All four functionals put every checked deposition from a halide, a carbonyl or RuO4 too far uphill, by about half of its enthalpy's mean size, so a lack of growth, or etching, may be false even where they agree. This model missed our pass mark against published processes (70% of each outcome right, and temperatures within 50 K, better than guessing their median and 75% in order). So did an earlier version, whose cases guided its changes. It ran at its own doses, on flat faces, and is fitted to no case, but wasn't built blind to any. Growth counted, self-limited or not, at any temperature that the paper tried, unless one foreign solid stayed favoured. The figures are rev-vdW-DF2's. Its new cases are too few for a pass. Of 6 processes that grew the metal, it grew it in 3, but all of those are just old cases with one more dose. In 6 that grew an oxide or a nitride, it grew no metal, but nothing else either. For 7 precursors, its temperatures of decomposition were a mean 219 K from the published ones (42% of the absolute temperature; +162 K with its sign), or 120 K (23%; +40 K) if their carbon can become graphite, against 85 K for guessing their median. Many of the published ones are only upper bounds, and one is disputed. On the old cases, which are no test of the changes, it grew the metal in 19 of the 24 that did (RPBE in 4, and rev-vdW-DF2 in 2 if every adsorbate crowds every other), and wrongly in 3 of the 11 that didn't. It was off by 78 K (16%; +58 K) in 18 lowest reported temperatures of growth, against 47 K for guessing, and by 267 K (50%; +255 K) in 8 of decomposition, or 126 K (24%; +37 K) with graphite, against 86 K. Temperatures outside 50 to 650 °C count as those ends, and without graphite 9 of the 15 precursors didn't decompose below 650 °C. Most of the processes that grew the metal burn the ligands of Ru, Rh or Ir, and none confirms the model's growth from a chloride, or of a silicide or an aluminide. The model also missed our pass mark on published processes for Co, Cu, Ni, Pt, W and four nitrides, with no silicide or aluminide among them. They were listed beforehand, but the model was then changed after runs on closely related cycles, and a few weren't calculated. In rev-vdW-DF2 it grew the metal in 13 of 15 that did (7 if every adsorbate crowds every other, and 4 in RPBE), though two of those were only a Cu precursor's own decomposition. The count stayed at 13 until more of nitrogen's steps were added, which made it 14, but that came after these results had been seen, so the gain is no test. It grew the metal in just 2 of 12 more that had been set aside as poorer tests. It grew a conducting nitride in 2 of 10 that did, and only from 450 °C. Of 28 that gave an oxide, another nitride or nothing, it wrongly grew the conductor in 11 (4 with that crowding), and nothing in 14. With O₂ or O₃ as the only co-reactant, all 12 processes of Co, Cu, Ni and W really gave oxides, but it gave the metal in 7. It was off by a mean 122 K (23% of the absolute temperature; +89 K with its sign) in 11 lowest reported temperatures of growth, most of all on the nitrides, against 79 K for guessing their median. In 11 temperatures of decomposition, many only bounds and none on Cu or Ni, it was off by 264 K (51%; +264 K), or 135 K (26%; +84 K) with graphite, against 66 K. Those figures count as 650 °C the 2 that didn't grow below that, and the 7 that didn't decompose (1 with graphite)."], "members": [{"member": "Ir(C2H4)2Cp", "note": "None up to 923 K in RPBE. Perhaps lower in r²SCAN+rVV10. Any metal from the precursor by itself grows at this compound face's rates, though it would soon cover the face, so such growth may be false. The precursor's carbon has no sink in the model's main runs, so any that stays shuts the face, and limits the growth by assumption. A lack of deposition by the precursor alone, or a window's upper end, is therefore no sign that it's stable. In the other limit, if its carbon can also become graphite with no barrier, which may be too easy, the precursor alone first goes on depositing at 400 °C in rev-vdW-DF2. Only bare C atoms and chains become graphite, so any other fragments can jam the face, and delay that by over 100 K.", "r²SCAN+rVV10": 323.0, "optB88-vdW": 498.0}, {"member": "Ir(CH2CHCH2)(CO)3", "note": "Perhaps lower in rev-vdW-DF2, r²SCAN+rVV10, optB88-vdW and RPBE. Any metal from the precursor by itself grows at this compound face's rates, though it would soon cover the face, so such growth may be false. The precursor's carbon has no sink in the model's main runs, so any that stays shuts the face, and limits the growth by assumption. A lack of deposition by the precursor alone, or a window's upper end, is therefore no sign that it's stable. In the other limit, if its carbon can also become graphite with no barrier, which may be too easy, the precursor alone first goes on depositing at 225 °C in rev-vdW-DF2. Only bare C atoms and chains become graphite, so any other fragments can jam the face, and delay that by over 100 K.", "rev-vdW-DF2": 323.0, "r²SCAN+rVV10": 323.0, "optB88-vdW": 323.0, "RPBE": 323.0}, {"member": "Ir(CH2CHCH2)3", "note": "None up to 923 K in RPBE. Perhaps lower in rev-vdW-DF2, r²SCAN+rVV10 and optB88-vdW. Any metal from the precursor by itself grows at this compound face's rates, though it would soon cover the face, so such growth may be false. The precursor's carbon has no sink in the model's main runs, so any that stays shuts the face, and limits the growth by assumption. A lack of deposition by the precursor alone, or a window's upper end, is therefore no sign that it's stable. In the other limit, if its carbon can also become graphite with no barrier, which may be too easy, the precursor alone first goes on depositing at 225 °C in rev-vdW-DF2. Only bare C atoms and chains become graphite, so any other fragments can jam the face, and delay that by over 100 K.", "rev-vdW-DF2": 323.0, "r²SCAN+rVV10": 323.0, "optB88-vdW": 323.0}, {"member": "Ir(EtCp)(cod)", "note": "None up to 923 K in RPBE. Perhaps lower in rev-vdW-DF2, r²SCAN+rVV10 and optB88-vdW. Any metal from the precursor by itself grows at this compound face's rates, though it would soon cover the face, so such growth may be false. The precursor's carbon has no sink in the model's main runs, so any that stays shuts the face, and limits the growth by assumption. A lack of deposition by the precursor alone, or a window's upper end, is therefore no sign that it's stable. In the other limit, if its carbon can also become graphite with no barrier, which may be too easy, the precursor alone first goes on depositing at 500 °C in rev-vdW-DF2. Only bare C atoms and chains become graphite, so any other fragments can jam the face, and delay that by over 100 K.", "rev-vdW-DF2": 323.0, "r²SCAN+rVV10": 323.0, "optB88-vdW": 323.0}, {"member": "Ir(Me-amd)(CO)2", "note": "Perhaps lower in rev-vdW-DF2, r²SCAN+rVV10 and optB88-vdW. Any metal from the precursor by itself grows at this compound face's rates, though it would soon cover the face, so such growth may be false. As the precursor lands, a ligand already lets go of much of its hold on the metal, so its binding includes that, and its first barriers aren't those of the whole molecule. Whether a search finds such a form is partly chance, and can make similar precursors' binding differ by over 2 eV. The precursor's carbon has no sink in the model's main runs, so any that stays shuts the face, and limits the growth by assumption. A lack of deposition by the precursor alone, or a window's upper end, is therefore no sign that it's stable. In the other limit, if its carbon can also become graphite with no barrier, which may be too easy, the precursor alone first goes on depositing at 225 °C in rev-vdW-DF2. Only bare C atoms and chains become graphite, so any other fragments can jam the face, and delay that by over 100 K.", "rev-vdW-DF2": 323.0, "r²SCAN+rVV10": 323.0, "optB88-vdW": 323.0, "RPBE": 373.0}, {"member": "Ir(acac)(CO)2", "note": "Perhaps lower in rev-vdW-DF2, r²SCAN+rVV10, optB88-vdW and RPBE. Any metal from the precursor by itself grows at this compound face's rates, though it would soon cover the face, so such growth may be false. As the precursor lands, a ligand already lets go of much of its hold on the metal, so its binding includes that, and its first barriers aren't those of the whole molecule. Whether a search finds such a form is partly chance, and can make similar precursors' binding differ by over 2 eV. The precursor's carbon has no sink in the model's main runs, so any that stays shuts the face, and limits the growth by assumption. A lack of deposition by the precursor alone, or a window's upper end, is therefore no sign that it's stable. In the other limit, if its carbon can also become graphite with no barrier, which may be too easy, the precursor alone first goes on depositing at 550 °C in rev-vdW-DF2. Only bare C atoms and chains become graphite, so any other fragments can jam the face, and delay that by over 100 K. Near or below the simulated amounts of O*, DFT's layers rebuild the face or react, so their saturation is unsure, and a real face may go on reacting.", "rev-vdW-DF2": 323.0, "r²SCAN+rVV10": 323.0, "optB88-vdW": 323.0, "RPBE": 323.0}, {"member": "Ir(acac)3", "note": "None up to 923 K in RPBE. Any metal from the precursor by itself grows at this compound face's rates, though it would soon cover the face, so such growth may be false. The precursor's carbon has no sink in the model's main runs, so any that stays shuts the face, and limits the growth by assumption. A lack of deposition by the precursor alone, or a window's upper end, is therefore no sign that it's stable. In the other limit, if its carbon can also become graphite with no barrier, which may be too easy, the precursor alone first goes on depositing at 250 °C in rev-vdW-DF2. Only bare C atoms and chains become graphite, so any other fragments can jam the face, and delay that by over 100 K.", "rev-vdW-DF2": 373.0, "r²SCAN+rVV10": 348.0, "optB88-vdW": 423.0}, {"member": "IrCl(CO)3", "note": "None up to 923 K in rev-vdW-DF2, r²SCAN+rVV10, optB88-vdW and RPBE. Any metal from the precursor by itself grows at this compound face's rates, though it would soon cover the face, so such growth may be false. At 250 °C in optB88-vdW the deposit rises in step with the precursor's dose, though the precursor alone deposits almost nothing. That run has only the shared steps, and may crowd the precursor's own O, N or Si differently, so either result may be false. The precursor's carbon has no sink in the model's main runs, so any that stays shuts the face, and limits the growth by assumption. A lack of deposition by the precursor alone, or a window's upper end, is therefore no sign that it's stable. In the other limit, if its carbon can also become graphite with no barrier, which may be too easy, the precursor alone first goes on depositing at 325 °C in rev-vdW-DF2. Only bare C atoms and chains become graphite, so any other fragments can jam the face, and delay that by over 100 K. "}, {"member": "IrCp(CO)2", "note": "Perhaps lower in rev-vdW-DF2, r²SCAN+rVV10 and optB88-vdW. With shared crowding, 473 K. Any metal from the precursor by itself grows at this compound face's rates, though it would soon cover the face, so such growth may be false. As the precursor lands, a ligand already lets go of much of its hold on the metal, so its binding includes that, and its first barriers aren't those of the whole molecule. Whether a search finds such a form is partly chance, and can make similar precursors' binding differ by over 2 eV. The precursor's carbon has no sink in the model's main runs, so any that stays shuts the face, and limits the growth by assumption. A lack of deposition by the precursor alone, or a window's upper end, is therefore no sign that it's stable. In the other limit, if its carbon can also become graphite with no barrier, which may be too easy, the precursor alone first goes on depositing at 350 °C in rev-vdW-DF2. Only bare C atoms and chains become graphite, so any other fragments can jam the face, and delay that by over 100 K.", "rev-vdW-DF2": 323.0, "r²SCAN+rVV10": 323.0, "optB88-vdW": 323.0, "RPBE": 348.0}]}, {"quantity": "the lowest temperature at which the precursor by itself goes on depositing if its carbon can also become graphite with no barrier, in K", "methods_and_checks": ["Our own mean-field simulations of thermal ALD on one face of the film, every 25 °C from 50 to 650 °C, with rate constants from plane-wave DFT: rev-vdW-DF2's structures and vibrations, and each functional's single points. Doses are 10 Pa of the precursor for 2 s and 100 Pa of each co-reactant for 10 s. optB88-vdW is close kin to rev-vdW-DF2, and RPBE has no dispersion, which can give a molecule a false barrier to landing. The model has only the film's own surface and buries free carbon only where a quantity says so, so it can miss the decomposition that ends a real window. It assumes that by-products never return, so that an uphill cycle can run, that a dose of Si or B limits itself, and that just one layer of a compound film can react in a cycle, and mixes freely. It also assumes that H and a co-reactant's own species don't crowd the precursor's, though in DFT's layers they do. Many windows rest on that, so a note gives rev-vdW-DF2's value with shared crowding where it differs. Each cycle has its own list of steps, whose choice can change a carbon-bearing precursor's growth hundreds of times, and decide whether there is any. A full layer can jam, since a step's products need their whole size in it, which can give a false lack of growth. Growth can be very sensitive to those sizes: making one residue 7% smaller cut one cycle's a hundredfold, and giving fragments that differ only in H their own sizes, in place of one, moved some onsets by over 200 K, in several functionals alike. Growth counts as the film's where it's near its composition, the precursor doesn't go on depositing with its residues, and no one foreign solid stays favoured, with over one atom a nm² of its foreign elements on the face, through all the doses (in unlimited growth, the precursor's) of the last cycle, or of most of the last ones where they swing. One usually is after some dose, so a real film may be impure. Growth doesn't count as self-limited where a longer dose of the precursor, or of a co-reactant with Al or Zn, was found to raise the deposit steeply, to several layers. All four functionals put every checked deposition from a halide, a carbonyl or RuO4 too far uphill, by about half of its enthalpy's mean size, so a lack of growth, or etching, may be false even where they agree. This model missed our pass mark against published processes (70% of each outcome right, and temperatures within 50 K, better than guessing their median and 75% in order). So did an earlier version, whose cases guided its changes. It ran at its own doses, on flat faces, and is fitted to no case, but wasn't built blind to any. Growth counted, self-limited or not, at any temperature that the paper tried, unless one foreign solid stayed favoured. The figures are rev-vdW-DF2's. Its new cases are too few for a pass. Of 6 processes that grew the metal, it grew it in 3, but all of those are just old cases with one more dose. In 6 that grew an oxide or a nitride, it grew no metal, but nothing else either. For 7 precursors, its temperatures of decomposition were a mean 219 K from the published ones (42% of the absolute temperature; +162 K with its sign), or 120 K (23%; +40 K) if their carbon can become graphite, against 85 K for guessing their median. Many of the published ones are only upper bounds, and one is disputed. On the old cases, which are no test of the changes, it grew the metal in 19 of the 24 that did (RPBE in 4, and rev-vdW-DF2 in 2 if every adsorbate crowds every other), and wrongly in 3 of the 11 that didn't. It was off by 78 K (16%; +58 K) in 18 lowest reported temperatures of growth, against 47 K for guessing, and by 267 K (50%; +255 K) in 8 of decomposition, or 126 K (24%; +37 K) with graphite, against 86 K. Temperatures outside 50 to 650 °C count as those ends, and without graphite 9 of the 15 precursors didn't decompose below 650 °C. Most of the processes that grew the metal burn the ligands of Ru, Rh or Ir, and none confirms the model's growth from a chloride, or of a silicide or an aluminide. The model also missed our pass mark on published processes for Co, Cu, Ni, Pt, W and four nitrides, with no silicide or aluminide among them. They were listed beforehand, but the model was then changed after runs on closely related cycles, and a few weren't calculated. In rev-vdW-DF2 it grew the metal in 13 of 15 that did (7 if every adsorbate crowds every other, and 4 in RPBE), though two of those were only a Cu precursor's own decomposition. The count stayed at 13 until more of nitrogen's steps were added, which made it 14, but that came after these results had been seen, so the gain is no test. It grew the metal in just 2 of 12 more that had been set aside as poorer tests. It grew a conducting nitride in 2 of 10 that did, and only from 450 °C. Of 28 that gave an oxide, another nitride or nothing, it wrongly grew the conductor in 11 (4 with that crowding), and nothing in 14. With O₂ or O₃ as the only co-reactant, all 12 processes of Co, Cu, Ni and W really gave oxides, but it gave the metal in 7. It was off by a mean 122 K (23% of the absolute temperature; +89 K with its sign) in 11 lowest reported temperatures of growth, most of all on the nitrides, against 79 K for guessing their median. In 11 temperatures of decomposition, many only bounds and none on Cu or Ni, it was off by 264 K (51%; +264 K), or 135 K (26%; +84 K) with graphite, against 66 K. Those figures count as 650 °C the 2 that didn't grow below that, and the 7 that didn't decompose (1 with graphite)."], "members": [{"member": "Ir(C2H4)2Cp", "note": "No temperature can be given in RPBE. Any metal from the precursor by itself grows at this compound face's rates, though it would soon cover the face, so such growth may be false. The precursor's carbon has no sink in the model's main runs, so any that stays shuts the face, and limits the growth by assumption. A lack of deposition by the precursor alone, or a window's upper end, is therefore no sign that it's stable. In the other limit, if its carbon can also become graphite with no barrier, which may be too easy, the precursor alone first goes on depositing at 400 °C in rev-vdW-DF2. Only bare C atoms and chains become graphite, so any other fragments can jam the face, and delay that by over 100 K.", "rev-vdW-DF2": 673.0, "r²SCAN+rVV10": 723.0, "optB88-vdW": 673.0}, {"member": "Ir(CH2CHCH2)(CO)3", "note": "Any metal from the precursor by itself grows at this compound face's rates, though it would soon cover the face, so such growth may be false. The precursor's carbon has no sink in the model's main runs, so any that stays shuts the face, and limits the growth by assumption. A lack of deposition by the precursor alone, or a window's upper end, is therefore no sign that it's stable. In the other limit, if its carbon can also become graphite with no barrier, which may be too easy, the precursor alone first goes on depositing at 225 °C in rev-vdW-DF2. Only bare C atoms and chains become graphite, so any other fragments can jam the face, and delay that by over 100 K.", "rev-vdW-DF2": 498.0, "optB88-vdW": 498.0}, {"member": "Ir(CH2CHCH2)3", "note": "No temperature can be given in RPBE. Any metal from the precursor by itself grows at this compound face's rates, though it would soon cover the face, so such growth may be false. The precursor's carbon has no sink in the model's main runs, so any that stays shuts the face, and limits the growth by assumption. A lack of deposition by the precursor alone, or a window's upper end, is therefore no sign that it's stable. In the other limit, if its carbon can also become graphite with no barrier, which may be too easy, the precursor alone first goes on depositing at 225 °C in rev-vdW-DF2. Only bare C atoms and chains become graphite, so any other fragments can jam the face, and delay that by over 100 K.", "rev-vdW-DF2": 498.0}, {"member": "Ir(EtCp)(cod)", "note": "No temperature can be given in RPBE. Any metal from the precursor by itself grows at this compound face's rates, though it would soon cover the face, so such growth may be false. The precursor's carbon has no sink in the model's main runs, so any that stays shuts the face, and limits the growth by assumption. A lack of deposition by the precursor alone, or a window's upper end, is therefore no sign that it's stable. In the other limit, if its carbon can also become graphite with no barrier, which may be too easy, the precursor alone first goes on depositing at 500 °C in rev-vdW-DF2. Only bare C atoms and chains become graphite, so any other fragments can jam the face, and delay that by over 100 K.", "rev-vdW-DF2": 773.0, "r²SCAN+rVV10": 798.0, "optB88-vdW": 773.0}, {"member": "Ir(Me-amd)(CO)2", "note": "Any metal from the precursor by itself grows at this compound face's rates, though it would soon cover the face, so such growth may be false. As the precursor lands, a ligand already lets go of much of its hold on the metal, so its binding includes that, and its first barriers aren't those of the whole molecule. Whether a search finds such a form is partly chance, and can make similar precursors' binding differ by over 2 eV. The precursor's carbon has no sink in the model's main runs, so any that stays shuts the face, and limits the growth by assumption. A lack of deposition by the precursor alone, or a window's upper end, is therefore no sign that it's stable. In the other limit, if its carbon can also become graphite with no barrier, which may be too easy, the precursor alone first goes on depositing at 225 °C in rev-vdW-DF2. Only bare C atoms and chains become graphite, so any other fragments can jam the face, and delay that by over 100 K.", "rev-vdW-DF2": 498.0, "r²SCAN+rVV10": 573.0, "optB88-vdW": 448.0, "RPBE": 448.0}, {"member": "Ir(acac)(CO)2", "note": "No temperature can be given in r²SCAN+rVV10, optB88-vdW and RPBE. With shared crowding, 873 K. Any metal from the precursor by itself grows at this compound face's rates, though it would soon cover the face, so such growth may be false. As the precursor lands, a ligand already lets go of much of its hold on the metal, so its binding includes that, and its first barriers aren't those of the whole molecule. Whether a search finds such a form is partly chance, and can make similar precursors' binding differ by over 2 eV. The precursor's carbon has no sink in the model's main runs, so any that stays shuts the face, and limits the growth by assumption. A lack of deposition by the precursor alone, or a window's upper end, is therefore no sign that it's stable. In the other limit, if its carbon can also become graphite with no barrier, which may be too easy, the precursor alone first goes on depositing at 550 °C in rev-vdW-DF2. Only bare C atoms and chains become graphite, so any other fragments can jam the face, and delay that by over 100 K. Near or below the simulated amounts of O*, DFT's layers rebuild the face or react, so their saturation is unsure, and a real face may go on reacting.", "rev-vdW-DF2": 823.0}, {"member": "Ir(acac)3", "note": "No temperature can be given in RPBE. Any metal from the precursor by itself grows at this compound face's rates, though it would soon cover the face, so such growth may be false. The precursor's carbon has no sink in the model's main runs, so any that stays shuts the face, and limits the growth by assumption. A lack of deposition by the precursor alone, or a window's upper end, is therefore no sign that it's stable. In the other limit, if its carbon can also become graphite with no barrier, which may be too easy, the precursor alone first goes on depositing at 250 °C in rev-vdW-DF2. Only bare C atoms and chains become graphite, so any other fragments can jam the face, and delay that by over 100 K.", "r²SCAN+rVV10": 598.0, "optB88-vdW": 623.0}, {"member": "IrCl(CO)3", "note": "Any metal from the precursor by itself grows at this compound face's rates, though it would soon cover the face, so such growth may be false. At 250 °C in optB88-vdW the deposit rises in step with the precursor's dose, though the precursor alone deposits almost nothing. That run has only the shared steps, and may crowd the precursor's own O, N or Si differently, so either result may be false. The precursor's carbon has no sink in the model's main runs, so any that stays shuts the face, and limits the growth by assumption. A lack of deposition by the precursor alone, or a window's upper end, is therefore no sign that it's stable. In the other limit, if its carbon can also become graphite with no barrier, which may be too easy, the precursor alone first goes on depositing at 325 °C in rev-vdW-DF2. Only bare C atoms and chains become graphite, so any other fragments can jam the face, and delay that by over 100 K. ", "rev-vdW-DF2": 598.0, "r²SCAN+rVV10": 623.0, "optB88-vdW": 623.0, "RPBE": 673.0}, {"member": "IrCp(CO)2", "note": "With shared crowding, 648 K. Any metal from the precursor by itself grows at this compound face's rates, though it would soon cover the face, so such growth may be false. As the precursor lands, a ligand already lets go of much of its hold on the metal, so its binding includes that, and its first barriers aren't those of the whole molecule. Whether a search finds such a form is partly chance, and can make similar precursors' binding differ by over 2 eV. The precursor's carbon has no sink in the model's main runs, so any that stays shuts the face, and limits the growth by assumption. A lack of deposition by the precursor alone, or a window's upper end, is therefore no sign that it's stable. In the other limit, if its carbon can also become graphite with no barrier, which may be too easy, the precursor alone first goes on depositing at 350 °C in rev-vdW-DF2. Only bare C atoms and chains become graphite, so any other fragments can jam the face, and delay that by over 100 K.", "rev-vdW-DF2": 623.0, "r²SCAN+rVV10": 673.0, "optB88-vdW": 623.0, "RPBE": 723.0}]}, {"quantity": "the width of the film's window of self-limited growth up to 400 °C, in K (25 for each temperature in it)", "methods_and_checks": ["Our own mean-field simulations of thermal ALD on one face of the film, every 25 °C from 50 to 650 °C, with rate constants from plane-wave DFT: rev-vdW-DF2's structures and vibrations, and each functional's single points. Doses are 10 Pa of the precursor for 2 s and 100 Pa of each co-reactant for 10 s. optB88-vdW is close kin to rev-vdW-DF2, and RPBE has no dispersion, which can give a molecule a false barrier to landing. The model has only the film's own surface and buries free carbon only where a quantity says so, so it can miss the decomposition that ends a real window. It assumes that by-products never return, so that an uphill cycle can run, that a dose of Si or B limits itself, and that just one layer of a compound film can react in a cycle, and mixes freely. It also assumes that H and a co-reactant's own species don't crowd the precursor's, though in DFT's layers they do. Many windows rest on that, so a note gives rev-vdW-DF2's value with shared crowding where it differs. Each cycle has its own list of steps, whose choice can change a carbon-bearing precursor's growth hundreds of times, and decide whether there is any. A full layer can jam, since a step's products need their whole size in it, which can give a false lack of growth. Growth can be very sensitive to those sizes: making one residue 7% smaller cut one cycle's a hundredfold, and giving fragments that differ only in H their own sizes, in place of one, moved some onsets by over 200 K, in several functionals alike. Growth counts as the film's where it's near its composition, the precursor doesn't go on depositing with its residues, and no one foreign solid stays favoured, with over one atom a nm² of its foreign elements on the face, through all the doses (in unlimited growth, the precursor's) of the last cycle, or of most of the last ones where they swing. One usually is after some dose, so a real film may be impure. Growth doesn't count as self-limited where a longer dose of the precursor, or of a co-reactant with Al or Zn, was found to raise the deposit steeply, to several layers. All four functionals put every checked deposition from a halide, a carbonyl or RuO4 too far uphill, by about half of its enthalpy's mean size, so a lack of growth, or etching, may be false even where they agree. This model missed our pass mark against published processes (70% of each outcome right, and temperatures within 50 K, better than guessing their median and 75% in order). So did an earlier version, whose cases guided its changes. It ran at its own doses, on flat faces, and is fitted to no case, but wasn't built blind to any. Growth counted, self-limited or not, at any temperature that the paper tried, unless one foreign solid stayed favoured. The figures are rev-vdW-DF2's. Its new cases are too few for a pass. Of 6 processes that grew the metal, it grew it in 3, but all of those are just old cases with one more dose. In 6 that grew an oxide or a nitride, it grew no metal, but nothing else either. For 7 precursors, its temperatures of decomposition were a mean 219 K from the published ones (42% of the absolute temperature; +162 K with its sign), or 120 K (23%; +40 K) if their carbon can become graphite, against 85 K for guessing their median. Many of the published ones are only upper bounds, and one is disputed. On the old cases, which are no test of the changes, it grew the metal in 19 of the 24 that did (RPBE in 4, and rev-vdW-DF2 in 2 if every adsorbate crowds every other), and wrongly in 3 of the 11 that didn't. It was off by 78 K (16%; +58 K) in 18 lowest reported temperatures of growth, against 47 K for guessing, and by 267 K (50%; +255 K) in 8 of decomposition, or 126 K (24%; +37 K) with graphite, against 86 K. Temperatures outside 50 to 650 °C count as those ends, and without graphite 9 of the 15 precursors didn't decompose below 650 °C. Most of the processes that grew the metal burn the ligands of Ru, Rh or Ir, and none confirms the model's growth from a chloride, or of a silicide or an aluminide. The model also missed our pass mark on published processes for Co, Cu, Ni, Pt, W and four nitrides, with no silicide or aluminide among them. They were listed beforehand, but the model was then changed after runs on closely related cycles, and a few weren't calculated. In rev-vdW-DF2 it grew the metal in 13 of 15 that did (7 if every adsorbate crowds every other, and 4 in RPBE), though two of those were only a Cu precursor's own decomposition. The count stayed at 13 until more of nitrogen's steps were added, which made it 14, but that came after these results had been seen, so the gain is no test. It grew the metal in just 2 of 12 more that had been set aside as poorer tests. It grew a conducting nitride in 2 of 10 that did, and only from 450 °C. Of 28 that gave an oxide, another nitride or nothing, it wrongly grew the conductor in 11 (4 with that crowding), and nothing in 14. With O₂ or O₃ as the only co-reactant, all 12 processes of Co, Cu, Ni and W really gave oxides, but it gave the metal in 7. It was off by a mean 122 K (23% of the absolute temperature; +89 K with its sign) in 11 lowest reported temperatures of growth, most of all on the nitrides, against 79 K for guessing their median. In 11 temperatures of decomposition, many only bounds and none on Cu or Ni, it was off by 264 K (51%; +264 K), or 135 K (26%; +84 K) with graphite, against 66 K. Those figures count as 650 °C the 2 that didn't grow below that, and the 7 that didn't decompose (1 with graphite)."], "members": [{"member": "Ir(C2H4)2Cp", "note": "Any metal from the precursor by itself grows at this compound face's rates, though it would soon cover the face, so such growth may be false. The precursor's carbon has no sink in the model's main runs, so any that stays shuts the face, and limits the growth by assumption. A lack of deposition by the precursor alone, or a window's upper end, is therefore no sign that it's stable. In the other limit, if its carbon can also become graphite with no barrier, which may be too easy, the precursor alone first goes on depositing at 400 °C in rev-vdW-DF2. Only bare C atoms and chains become graphite, so any other fragments can jam the face, and delay that by over 100 K.", "rev-vdW-DF2": 0.0, "r²SCAN+rVV10": 0.0, "RPBE": 0.0}, {"member": "Ir(CH2CHCH2)(CO)3", "note": "At 550 °C in RPBE the deposit's ratio of Si to Ir is over an eighth off 1, so some or all of it is another silicide or the metal, though it counts as IrSi. Any metal from the precursor by itself grows at this compound face's rates, though it would soon cover the face, so such growth may be false. The precursor's carbon has no sink in the model's main runs, so any that stays shuts the face, and limits the growth by assumption. A lack of deposition by the precursor alone, or a window's upper end, is therefore no sign that it's stable. In the other limit, if its carbon can also become graphite with no barrier, which may be too easy, the precursor alone first goes on depositing at 225 °C in rev-vdW-DF2. Only bare C atoms and chains become graphite, so any other fragments can jam the face, and delay that by over 100 K.", "rev-vdW-DF2": 0.0, "r²SCAN+rVV10": 0.0, "RPBE": 0.0}, {"member": "Ir(CH2CHCH2)3", "note": "Any metal from the precursor by itself grows at this compound face's rates, though it would soon cover the face, so such growth may be false. The precursor's carbon has no sink in the model's main runs, so any that stays shuts the face, and limits the growth by assumption. A lack of deposition by the precursor alone, or a window's upper end, is therefore no sign that it's stable. In the other limit, if its carbon can also become graphite with no barrier, which may be too easy, the precursor alone first goes on depositing at 225 °C in rev-vdW-DF2. Only bare C atoms and chains become graphite, so any other fragments can jam the face, and delay that by over 100 K.", "rev-vdW-DF2": 0.0, "r²SCAN+rVV10": 0.0, "RPBE": 0.0}, {"member": "Ir(EtCp)(cod)", "note": "Any metal from the precursor by itself grows at this compound face's rates, though it would soon cover the face, so such growth may be false. The precursor's carbon has no sink in the model's main runs, so any that stays shuts the face, and limits the growth by assumption. A lack of deposition by the precursor alone, or a window's upper end, is therefore no sign that it's stable. In the other limit, if its carbon can also become graphite with no barrier, which may be too easy, the precursor alone first goes on depositing at 500 °C in rev-vdW-DF2. Only bare C atoms and chains become graphite, so any other fragments can jam the face, and delay that by over 100 K. Growth counts as self-limited at 600 to 625 °C in optB88-vdW, though it's unlimited at a lower temperature. Only thresholds tell the two apart, so it may still rise in step with the dose.", "rev-vdW-DF2": 0.0, "r²SCAN+rVV10": 0.0, "RPBE": 0.0}, {"member": "Ir(Me-amd)(CO)2", "note": "Any metal from the precursor by itself grows at this compound face's rates, though it would soon cover the face, so such growth may be false. As the precursor lands, a ligand already lets go of much of its hold on the metal, so its binding includes that, and its first barriers aren't those of the whole molecule. Whether a search finds such a form is partly chance, and can make similar precursors' binding differ by over 2 eV. The precursor's carbon has no sink in the model's main runs, so any that stays shuts the face, and limits the growth by assumption. A lack of deposition by the precursor alone, or a window's upper end, is therefore no sign that it's stable. In the other limit, if its carbon can also become graphite with no barrier, which may be too easy, the precursor alone first goes on depositing at 225 °C in rev-vdW-DF2. Only bare C atoms and chains become graphite, so any other fragments can jam the face, and delay that by over 100 K.", "rev-vdW-DF2": 0.0, "r²SCAN+rVV10": 0.0, "RPBE": 0.0}, {"member": "Ir(acac)(CO)2", "note": "Any metal from the precursor by itself grows at this compound face's rates, though it would soon cover the face, so such growth may be false. As the precursor lands, a ligand already lets go of much of its hold on the metal, so its binding includes that, and its first barriers aren't those of the whole molecule. Whether a search finds such a form is partly chance, and can make similar precursors' binding differ by over 2 eV. The precursor's carbon has no sink in the model's main runs, so any that stays shuts the face, and limits the growth by assumption. A lack of deposition by the precursor alone, or a window's upper end, is therefore no sign that it's stable. In the other limit, if its carbon can also become graphite with no barrier, which may be too easy, the precursor alone first goes on depositing at 550 °C in rev-vdW-DF2. Only bare C atoms and chains become graphite, so any other fragments can jam the face, and delay that by over 100 K. In rev-vdW-DF2 at 350 to 400 °C a dose converts or removes nearly all of the main solid in the one layer within reach, so with a deeper reach it might go on. Near or below the simulated amounts of O*, DFT's layers rebuild the face or react, so their saturation is unsure, and a real face may go on reacting.", "rev-vdW-DF2": 0.0, "r²SCAN+rVV10": 0.0, "RPBE": 0.0}, {"member": "Ir(acac)3", "note": "Any metal from the precursor by itself grows at this compound face's rates, though it would soon cover the face, so such growth may be false. The precursor's carbon has no sink in the model's main runs, so any that stays shuts the face, and limits the growth by assumption. A lack of deposition by the precursor alone, or a window's upper end, is therefore no sign that it's stable. In the other limit, if its carbon can also become graphite with no barrier, which may be too easy, the precursor alone first goes on depositing at 250 °C in rev-vdW-DF2. Only bare C atoms and chains become graphite, so any other fragments can jam the face, and delay that by over 100 K.", "rev-vdW-DF2": 0.0, "r²SCAN+rVV10": 0.0, "RPBE": 0.0}, {"member": "IrCl(CO)3", "note": "At 175 °C in RPBE the deposit's ratio of Si to Ir is over an eighth off 1, so some or all of it is another silicide or the metal, though it counts as IrSi. Any metal from the precursor by itself grows at this compound face's rates, though it would soon cover the face, so such growth may be false. At 250 °C in optB88-vdW the deposit rises in step with the precursor's dose, though the precursor alone deposits almost nothing. That run has only the shared steps, and may crowd the precursor's own O, N or Si differently, so either result may be false. The precursor's carbon has no sink in the model's main runs, so any that stays shuts the face, and limits the growth by assumption. A lack of deposition by the precursor alone, or a window's upper end, is therefore no sign that it's stable. In the other limit, if its carbon can also become graphite with no barrier, which may be too easy, the precursor alone first goes on depositing at 325 °C in rev-vdW-DF2. Only bare C atoms and chains become graphite, so any other fragments can jam the face, and delay that by over 100 K. Growth counts as self-limited at 325 °C in rev-vdW-DF2, but may not be saturated, since at up to 100 K less the deposit rises steeply with a longer dose. In rev-vdW-DF2 at 325 to 400 °C a dose converts or removes nearly all of the main solid in the one layer within reach, so with a deeper reach it might go on.", "rev-vdW-DF2": 0.0, "r²SCAN+rVV10": 0.0}, {"member": "IrCl3", "note": "At 225 to 250 °C in RPBE the deposit's ratio of Si to Ir is over an eighth off 1, so some or all of it is another silicide or the metal, though it counts as IrSi. Any metal from the precursor by itself grows at this compound face's rates, though it would soon cover the face, so such growth may be false. In rev-vdW-DF2, if it is as volatile as IrI3, IrCl3's dose is over 10,000 times its vapour pressure at 50 to 600 °C, so it would probably just condense there. The model doesn't let it, so any growth there may be false. In rev-vdW-DF2 at 175 to 300 °C a dose converts or removes nearly all of the main solid in the one layer within reach, so with a deeper reach it might go on. Near or below the simulated amounts of Cl*, DFT's layers rebuild the face or react, so their saturation is unsure, and a real face may go on reacting.", "rev-vdW-DF2": 0.0, "r²SCAN+rVV10": 0.0, "RPBE": 0.0}, {"member": "IrCp(CO)2", "note": "Any metal from the precursor by itself grows at this compound face's rates, though it would soon cover the face, so such growth may be false. As the precursor lands, a ligand already lets go of much of its hold on the metal, so its binding includes that, and its first barriers aren't those of the whole molecule. Whether a search finds such a form is partly chance, and can make similar precursors' binding differ by over 2 eV. The precursor's carbon has no sink in the model's main runs, so any that stays shuts the face, and limits the growth by assumption. A lack of deposition by the precursor alone, or a window's upper end, is therefore no sign that it's stable. In the other limit, if its carbon can also become graphite with no barrier, which may be too easy, the precursor alone first goes on depositing at 350 °C in rev-vdW-DF2. Only bare C atoms and chains become graphite, so any other fragments can jam the face, and delay that by over 100 K.", "rev-vdW-DF2": 0.0, "r²SCAN+rVV10": 0.0, "RPBE": 0.0}, {"member": "IrF6", "note": "With shared crowding, 0 K. At 75 °C in rev-vdW-DF2; 125 °C in r²SCAN+rVV10; 175 °C in RPBE the deposit's ratio of Si to Ir is over an eighth off 1, so some or all of it is another silicide or the metal, though it counts as IrSi. IrF4 leaves as fast as its vapour pressure in the model allows at 50 °C in r²SCAN+rVV10; 50 to 75 °C in optB88-vdW. That rate is an upper bound, and the pressure can be several powers of ten off, so any etching, onset or end of growth there is unsure. In rev-vdW-DF2 at 75 °C more of the metal goes into Ir4Si5 than into IrSi. It counts as the film because the whole deposit is within 9 at.% of its composition. In rev-vdW-DF2 at 75 to 400 °C a dose converts or removes nearly all of the main solid in the one layer within reach, so with a deeper reach it might go on. Near or below the simulated amounts of F*, DFT's layers rebuild the face or react, so their saturation is unsure, and a real face may go on reacting.", "rev-vdW-DF2": 25.0, "r²SCAN+rVV10": 25.0, "RPBE": 50.0}, {"member": "IrH(PF3)4", "note": "Any metal from the precursor by itself grows at this compound face's rates, though it would soon cover the face, so such growth may be false. Near or below the simulated amounts of P*, DFT's layers rebuild the face or react, so their saturation is unsure, and a real face may go on reacting.", "rev-vdW-DF2": 0.0, "r²SCAN+rVV10": 0.0, "RPBE": 0.0}]}]}